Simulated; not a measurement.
{"formula": "Fr2Cu3SnF12", "space_group": "R-3m", "property": "magnetic ground state among collinear orders", "method": {"name": "r²SCAN", "program": "dft", "known_error": "On insulators without a U in our tests, it told rightly whether a magnet has a net moment or is an antiferromagnet in 124 of 135, missed measured ordered moments by 0.4 μB on average, and gave an order to 9 of 22 that really have none."}, "notes": ["The moments are spins alone, and a site's is that within a sphere whose radius is about 0.4 of its atom's shortest bond.", "A label such as F1 counts that element's sites, in the structure's order.", "The values with spin–orbit coupling rest on a further run, with no atom moved and the spins started along c. All the others leave it out.", "Nearly all the compounds of Fr from which the hull is built are copies of like elements' compounds, so a missing competing phase is likelier than usual."], "caution": "Some of these results are doubtful; see the notes after them.", "structure": {"cell": {"a": 7.137, "c": 20.517}, "sites": [["Fr", "6c", 0, 0, 0.3919], ["Cu", "9d", 0.5, 0, 0.5], ["Sn", "3a", 0, 0, 0], ["F", "18h", 0.129, 0.871, 0.1814], ["F", "18h", 0.1327, 0.8673, 0.9462]], "relaxed_in": "r²SCAN", "starting_structure": "a guess, made by putting other elements into another crystal's structure, with its cell estimated from like compounds, by learned potentials and a fit to DFT's volumes"}, "values": {"magnetic_order": "ferrimagnetic", "kind_of_order_is_decided_in_this_method": false, "net_moment_μB_per_formula_unit": 1.0, "magnetisation_T": 0.039, "site_moments_μB": {"Cu": [0.76, -0.73], "F1": [0.1, 0.0]}, "with_spin_orbit": {"sizes_of_spin_moments_μB": {"Cu": 0.75}, "net_spin_moment_μB_per_formula_unit": 1.0}, "without_it_on_the_same_k_points": {"sizes_of_spin_moments_μB": {"Cu": 0.75}, "net_spin_moment_μB_per_formula_unit": 1.0}, "list_of_orders": [{"order": "the ground state's order (spins opposed in 2/3 of the Cu–Cu pairs at 3.57 Å, 2/3 at 6.18 Å and 27% at 7.13 Å)", "energy_meV_per_magnetic_atom": -34}, {"order": "spins opposed in 2/3 of the Cu–Cu pairs at 3.57 Å, 2/3 at 6.18 Å and 13% at 7.13 Å", "energy_meV_per_magnetic_atom": -34}, {"order": "spins opposed in 2/3 of the Cu–Cu pairs at 3.57 Å, 1/3 at 6.18 Å and 53% at 7.13 Å", "energy_meV_per_magnetic_atom": -33}, {"order": "spins opposed in 1/3 of the Cu–Cu pairs at 3.57 Å, 2/3 at 6.18 Å and 2/3 at 7.13 Å", "energy_meV_per_magnetic_atom": -17.5}, {"order": "parallel spins", "energy_meV_per_magnetic_atom": 0}]}, "ground_state": {"method": "r²SCAN", "program": "dft", "energy_above_hull_meV_per_atom": 0}, "notes_on_the_results": {"notes": ["By their coarse meshes of k-points, the list's energies can be several meV off.", "The magnetic order is undecided, since the lowest states are too close to rank with confidence. One of them has opposed spins and no net moment, and the values are for another. Spins are opposed in 2/3 of the Cu–Cu pairs at 3.57 Å. The pairs that F bridges at over 140° are Cu–F–Cu at 3.57 Å (140°), 2/3 opposed.", "This is the lowest state found from seven collinear starts. The list's distances and energies, per Cu, are from rougher runs with fewer k-points, on the structure relaxed from parallel spins. With the two compared states relaxed and with the full k-points, this state lies 36 meV per Cu below parallel spins. The gap depends on the order: in r²SCAN and on the same k-points, another state, with opposed spins and no net moment, has a gap that is 0.19 eV wider. The list leaves out further states, from 0.0 up.", "By our own fit to the orders' energies, the Cu–Cu pairs at 3.57 Å favour opposed spins, yet this order has 1/3 of them parallel. So a non-collinear order, which this search leaves out, is likely to be lower.", "In its magnetic order, a distortion shifts atoms by up to 0.02 Å, which is averaged out in the structure that is given.", "Without a U, the gap in r²SCAN of a compound with moments on an open d shell can be several times too narrow."]}}